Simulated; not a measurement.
{"material": "P4₂/nmc ZrO₂(100) on I-42d CuAlS₂(110)", "family": "junctions of semiconductors and insulators", "design": {"substrate": "CuAlS2", "film": "ZrO2 P4_2/nmc", "fit": 1}, "method": "One abrupt interface between two stoichiometric slabs in vacuum, at 0 K, with the film strained to the substrate. Indices are on the axes of each space group's standard setting. Each crystal was relaxed beforehand in r²SCAN+rVV10 in VASP. The learned potential PET-MAD ranked its faces and endings, and with D3 chose the arrangement, and but for magnetic metals and some other magnets set the film's thinning and inner displacements and each slab's far face, which DFT holds as they are. r²SCAN+rVV10 in our DFT code (PAW, 480 eV, dipole correction) relaxed up to 6 Å on each side of the interface, and the same atoms of each slab alone, for up to three pairs of endings. The values are those of the pair with the highest work of separation less the cost of its two cuts, which is the potential's less what the bare slabs gain in DFT. Band edges are those of the unstrained bulk crystals in HSE06, plus any spin–orbit shift from r²SCAN in VASP, lined up by the atoms' potentials in each slab's middle, and followed to the interface along any field there.", "check_against_measurements": {"summary": "The valence offsets were compared with published measurements on 103 pairs, whatever face was measured, and the conduction offsets on 40, many of them derived from measured gaps. They were 0.91 and 0.93 eV off (root mean square). Half of the valence offsets were within 0.38 eV, but 19 missed by over 1 eV, and the worst by 3.9 eV. Sorted afterwards, those with a face that is said to be made neutral by a partly filled plane, or with a warning of a field, did no better than predicting no change, and those with a gap of over 6 eV were about 1.2 eV off. The work and the dipole are unchecked. About a fifth of the library was added after this comparison: most of its magnets, ordered alloys and semimetals, every crystal of over 24 atoms, and those with Pr, Nd or a noble gas.", "properties": {"valence offset": {"bar": "missed, with a mean error in a change of 0.92 eV, against a bar of 0.35 and 1.76 for predicting no change", "least_change_taken_as_resolved": "0.95 eV"}, "conduction offset": {"bar": "missed, with a mean error in a change of 0.70 eV, against a bar of 0.35 and 1.42 for predicting no change", "least_change_taken_as_resolved": "0.95 eV"}}}, "known_limit": "Our DFT code often warns that a k-mesh, which is shifted off Γ, lacks the crystal's symmetry. For 107 bulk crystals with that warning, the HSE06 gaps were within 0.1 eV of VASP's. Its effect on the slabs is untested.", "warnings": ["Nothing tests how far the two crystals would react in time, or whether this interface could be grown. Other faces, endings or oxygen contents can give very different values."], "substrate": {"formula": "CuAlS2", "space_group": "I-42d", "lattice_lengths_A": [5.277, 5.277, 10.446], "face": "(110)", "cells_in_the_ending": 1, "outer_planes_before_relaxing": "CuAlS₂, CuAlS₂ at 1.9 Å", "on_the_relaxed_bare_face": "each element's outermost atom lies at a depth of 0.0 Å for S, 0.9 Å for Cu and 0.9 Å for Al", "hse06_gap_eV": 3.14, "r2scan_rvv10_gap_without_spin_orbit_coupling_eV": 2.24, "spin_orbit_coupling_included": true, "bare_ionisation_energy_eV": 6.41, "bare_electron_affinity_eV": 3.28}, "film": {"formula": "ZrO2", "space_group": "P4_2/nmc", "lattice_lengths_A": [3.596, 3.596, 5.201], "face": "(100)", "cells_in_the_ending": 1, "outer_planes_before_relaxing": "ZrO₂, ZrO₂ at 1.8 Å", "on_the_relaxed_bare_face": "each element's outermost atom lies at a depth of 0.0 Å for O and 0.3 Å for Zr", "note": "The lattice lengths are the unstrained crystal's, and the bare levels the strained film's.", "hse06_gap_eV": 5.69, "r2scan_rvv10_gap_without_spin_orbit_coupling_eV": 4.58, "spin_orbit_coupling_included": true, "bare_ionisation_energy_eV": 6.93, "bare_electron_affinity_eV": 1.24}, "fit": "2 cells of ZrO₂(100) on 1 of CuAlS₂(110), with [01-1] along [1-11], in 39.0 Å² and 106 atoms; the film is strained by +3.8% and +0.4% in the plane and −1.8% along its normal", "values": {"valence_offset_eV": -3.46, "conduction_offset_eV": -0.9, "work_of_separation_J_per_m2": 1.76, "shortest_distance_across_A": 1.83, "interface_dipole_eV": -2.94, "alignment": "staggered (type II), with the lower conduction edge in ZrO₂ and the higher valence edge in CuAlS₂"}, "standard_errors": {}, "definitions": {"valence_offset_eV": "The film's valence edge less the substrate's.", "conduction_offset_eV": "The film's conduction edge less the substrate's.", "work_of_separation_J_per_m2": "The energy to part the interface into two relaxed slabs, with the film still strained.", "shortest_distance_across_A": "The shortest distance between an atom of the substrate and one of the film.", "interface_dipole_eV": "How far joining raises the film's levels against the substrate's, from where a common vacuum level puts them."}, "search": ["the learned potential PET-MAD, with D3's dispersion, relaxed 32 placings, and has a work of separation of 1.92 J/m² for this one", "CuAlS₂ ends, before relaxing and in one cell of its face, in CuAlS₂, CuAlS₂ at 1.9 Å", "ZrO₂ ends, before relaxing and in one cell of its face, in ZrO₂, ZrO₂ at 1.8 Å"], "other_endings": [], "bonding": "shortest distance across 1.83 Å (O–Al, the film's atom first); contacts within 1.17 times their covalent radii and 0.7 Å of both atoms' shortest: O–Al 5.1 per nm² at 1.83–1.87 Å, O–Cu 2.6 per nm² at 2.17 Å, Zr–S 5.1 per nm² at 2.55–2.67 Å", "structure": {"cell_A": [[6.419, 0.0, 0.0], [-2.081, 6.073, 0.0], [0.0, 0.0, 50.4]], "symbols": "S Cu Al S S Cu Al S S Cu Al S S Cu Al S S Cu Al S S Cu Al S S Cu Al S S Cu Al S S Cu Al S S Cu Al S Zr O O Zr O O Zr O O Zr O O Zr O O Zr O O Zr O O Zr O O Zr O O Zr O O Zr O O Zr O O Zr O O Zr O O Zr O O Zr O O Zr O O Zr O O Zr O O Zr O O Zr O O Zr O O", "substrate_atoms": 40, "positions_from_the_learned_potential_A": [[-1.0, 5.33, 6.82], [2.86, 0.17, 7.73], [5.09, 3.42, 7.74], [3.22, 2.35, 7.19], [0.04, 2.18, 9.0], [-1.89, 5.83, 8.84], [2.13, 3.02, 9.02], [2.25, 5.28, 9.09], [3.21, 2.27, 10.88], [5.38, 3.02, 10.84], [3.23, 0.01, 10.88], [-0.98, 5.32, 10.91], [2.21, 5.33, 12.73], [2.17, 3.04, 12.76], [6.42, 0.0, 12.76], [0.01, 2.26, 12.78], [-1.03, 5.29, 14.6], [3.21, 0.0, 14.62], [5.38, 3.04, 14.62], [3.25, 2.3, 14.65], [0.04, 2.3, 16.46], [6.42, 0.0, 16.49], [2.17, 3.04, 16.49], [2.18, 5.29, 16.51], [3.22, 2.26, 18.33], [5.38, 3.04, 18.35], [3.21, 0.0, 18.35], [-1.0, 5.33, 18.38], [2.22, 5.31, 20.18], [2.2, 3.0, 20.28], [-2.07, 6.06, 20.25], [0.02, 2.24, 20.19], [-0.92, 5.25, 22.01], [3.27, 0.11, 22.06], [5.31, 2.99, 22.0], [3.18, 2.37, 22.22], [0.06, 2.18, 23.73], [-1.84, 5.9, 23.98], [2.09, 3.17, 24.33], [2.37, 5.37, 23.84], [2.86, 0.37, 43.28], [-1.19, 5.56, 43.58], [0.81, 4.16, 43.55], [6.12, 0.34, 42.04], [1.75, 1.17, 41.79], [1.84, 5.7, 41.76], [3.15, 0.15, 39.87], [-0.73, 5.22, 39.85], [1.39, 3.75, 40.02], [0.04, 0.1, 38.22], [1.92, 1.05, 38.22], [1.98, 5.6, 38.22], [3.21, 0.12, 36.46], [-0.76, 5.25, 36.46], [1.35, 3.74, 36.46], [0.04, 0.1, 34.69], [1.92, 1.05, 34.69], [1.98, 5.6, 34.69], [3.21, 0.12, 32.92], [-0.76, 5.25, 32.92], [1.35, 3.74, 32.92], [0.04, 0.1, 31.16], [1.92, 1.05, 31.16], [1.98, 5.6, 31.16], [3.18, 0.09, 29.42], [-0.79, 5.24, 29.36], [1.41, 3.84, 29.45], [0.04, 0.08, 27.54], [1.92, 1.09, 27.55], [1.83, 5.44, 27.61], [3.21, 0.18, 25.9], [-0.85, 5.38, 25.75], [1.14, 3.68, 25.83], [5.03, 3.4, 43.28], [3.06, 2.52, 43.58], [5.06, 1.12, 43.55], [1.87, 3.38, 42.04], [3.92, 4.2, 41.79], [-0.32, 2.67, 41.76], [5.32, 3.19, 39.87], [3.52, 2.19, 39.85], [5.64, 0.71, 40.02], [2.21, 3.13, 38.22], [4.09, 4.08, 38.22], [-0.19, 2.56, 38.22], [-1.04, 3.16, 36.46], [3.49, 2.21, 36.46], [5.6, 0.7, 36.46], [2.21, 3.13, 34.69], [4.09, 4.08, 34.69], [-0.19, 2.56, 34.69], [-1.04, 3.16, 32.92], [3.49, 2.21, 32.92], [5.6, 0.7, 32.92], [2.21, 3.13, 31.16], [4.09, 4.08, 31.16], [-0.19, 2.56, 31.16], [5.3, 3.14, 29.47], [3.45, 2.23, 29.36], [5.58, 0.71, 29.34], [2.08, 3.2, 27.64], [4.05, 4.03, 27.45], [-0.09, 2.79, 27.76], [-1.0, 3.16, 25.99], [3.26, 2.28, 25.39], [5.25, 1.05, 26.29]], "relaxed_positions_A": [[-1.0, 5.33, 6.82], [2.86, 0.17, 7.73], [5.09, 3.42, 7.74], [3.22, 2.35, 7.19], [0.04, 2.18, 9.0], [-1.89, 5.83, 8.84], [2.13, 3.02, 9.02], [2.25, 5.28, 9.09], [3.21, 2.27, 10.88], [5.38, 3.02, 10.84], [3.23, 0.01, 10.88], [-0.98, 5.32, 10.91], [2.21, 5.33, 12.73], [2.17, 3.04, 12.76], [6.42, 0.0, 12.76], [0.01, 2.26, 12.78], [-1.03, 5.29, 14.6], [3.21, 0.0, 14.62], [5.38, 3.04, 14.62], [3.25, 2.3, 14.65], [0.04, 2.3, 16.46], [6.42, 0.0, 16.49], [2.17, 3.04, 16.49], [2.18, 5.29, 16.51], [3.22, 2.26, 18.33], [5.38, 3.04, 18.35], [3.21, 0.0, 18.35], [-1.0, 5.33, 18.38], [2.22, 5.32, 20.19], [2.19, 3.01, 20.27], [-2.07, 6.06, 20.23], [0.01, 2.24, 20.21], [-0.92, 5.24, 22.01], [3.28, 0.12, 22.06], [5.28, 2.99, 21.99], [3.14, 2.38, 22.25], [0.02, 2.18, 23.76], [-1.85, 5.93, 23.93], [2.07, 3.17, 24.32], [2.35, 5.38, 23.88], [2.84, 0.38, 43.29], [-1.21, 5.58, 43.6], [0.78, 4.18, 43.57], [6.1, 0.36, 42.06], [1.72, 1.19, 41.8], [1.82, 5.72, 41.78], [3.12, 0.17, 39.89], [-0.76, 5.24, 39.87], [1.36, 3.76, 40.04], [0.01, 0.12, 38.24], [1.89, 1.07, 38.24], [1.95, 5.62, 38.24], [3.18, 0.14, 36.47], [-0.78, 5.26, 36.47], [1.33, 3.76, 36.47], [0.01, 0.12, 34.7], [1.89, 1.07, 34.71], [1.95, 5.62, 34.7], [3.18, 0.14, 32.94], [-0.78, 5.26, 32.94], [1.33, 3.76, 32.94], [0.01, 0.12, 31.17], [1.89, 1.07, 31.17], [1.95, 5.62, 31.17], [3.16, 0.1, 29.41], [-0.82, 5.26, 29.4], [1.41, 3.86, 29.47], [0.04, 0.07, 27.56], [1.9, 1.09, 27.61], [1.8, 5.44, 27.62], [3.2, 0.22, 25.91], [-0.88, 5.4, 25.79], [1.11, 3.67, 25.84], [5.0, 3.42, 43.29], [3.04, 2.54, 43.6], [5.03, 1.14, 43.57], [1.85, 3.39, 42.06], [3.89, 4.22, 41.8], [-0.35, 2.69, 41.78], [5.29, 3.2, 39.89], [3.49, 2.2, 39.87], [5.61, 0.73, 40.04], [2.18, 3.15, 38.24], [4.06, 4.1, 38.24], [-0.22, 2.58, 38.24], [-1.07, 3.18, 36.47], [3.47, 2.23, 36.47], [5.58, 0.72, 36.47], [2.18, 3.15, 34.7], [4.06, 4.1, 34.71], [-0.22, 2.58, 34.7], [-1.07, 3.18, 32.94], [3.47, 2.23, 32.94], [5.58, 0.72, 32.94], [2.18, 3.15, 31.17], [4.06, 4.1, 31.17], [-0.22, 2.58, 31.17], [5.27, 3.16, 29.47], [3.43, 2.23, 29.42], [5.56, 0.72, 29.36], [2.05, 3.22, 27.64], [4.04, 4.04, 27.51], [-0.1, 2.82, 27.78], [-1.0, 3.18, 26.01], [3.23, 2.31, 25.43], [5.22, 1.08, 26.35]], "largest_force_eV_per_A": 0.072}, "run_times": ["structure search with the learned potential PET-MAD and D3 (106 atoms): 281 s on 16 vCPUs (AMD EPYC).", "r²SCAN+rVV10 potentials and edges of a bulk crystal in our DFT code, 2 runs (6 to 8 atoms): 4 to 6 s each on 16 vCPUs (AMD EPYC).", "HSE06 band edges of a bulk crystal in our DFT code, 2 runs (6 to 8 atoms): 6 to 15 s each on 16 vCPUs (AMD EPYC).", "r²SCAN+rVV10 relaxation of a slab in our DFT code, 3 runs (40 to 106 atoms): 47 to 498 s each on 16 vCPUs (AMD EPYC).", "r²SCAN+rVV10 single point of a slab in our DFT code, 3 runs (40 to 106 atoms): 34 to 103 s each on 16 vCPUs (AMD EPYC, Intel Xeon)."]}